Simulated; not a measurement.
{"series": "Wet etching of Si(NH₂)₃–NH₂ by H₃O⁺ (hydrolysis)", "what_changes": "the number of explicit waters", "about": "These values are gathered from the members' own records, and the series may have further members that aren't given here. A pair of members is compared in the methods that have both. The methods disagree on it if two put it in opposite orders, each by more than any stated margin, and it's otherwise too close to tell if one is within that margin. Signs are counted likewise. A percentage is null where the mean size is within the margin. Agreement between methods doesn't show that they're right.", "quantities": [{"quantity": "the free-energy barrier at 25 °C, in kJ/mol, as the largest rise from the separate reactants, their complex or an intermediate", "methods_and_checks": ["Each cluster is a free molecule, whose name gives the bond that breaks after a dash, or as atoms 1 and 2 of its SMILES, and one step's rate isn't a film's etch rate. The functionals' values are def2-TZVPD single points by PySCF 2.15.1, in SMD water unless another continuum is named, on B3LYP-D4's structures, which a learned potential proposed, and with B3LYP-D4's vibrations. Any CCSD(T) is Psi4 1.11's DLPNO, with MP2's correction to the basis limit and ωB97M-V's solvation. The separate reactants are the cluster alone, and the etchant with its waters, each at 1 mol/L but for water, which is pure. Every method's barrier is along the path whose top is the lowest found by ωB97M-V, though it may start from a minimum beside that path, and every method's highest free energy is on that same path, which needn't be the lowest by the other methods. These calculations missed their check against measurements. ωB97M-V's barriers are 13 kJ/mol (17%) off on average for molecules in water, and order 49 of 53 clearly different pairs rightly, but its differences are about as far off as the measured ones are large. Against films' etch rates it's 27 kJ/mol (30%) off for Si, Ge and their compounds, and 44 (54%) too low for metals' oxides. It orders only 24 of 35 clear pairs of films rightly, and wrongly makes nitride faster than silica in dilute HF, and Ge slower than Si in H₂O₂.", {"for": ["no further water molecules", "1 further water molecule"], "about": "The continuum alone hydrates a small ion too weakly, so with few waters the separate reactants lie too high, by tens of kJ/mol where there are none, and the levels above them are too low. The barrier can still be much higher, with so little water to carry a proton or hydrate the group that leaves."}, "Water's own path also runs in such a bath, so a barrier above water's doesn't mean that this etchant slows the step."], "members": [{"member": "no further water molecules", "note": "Associative.", "ωB97M-V": 62.1, "PBE0-D3(BJ)": 59.3, "r²SCAN-D4": 53.8, "LC-ωPBE-D3(BJ)": 59.7, "CCSD(T)": 66.4, "ωB97M-V in C-PCM": 57.4}, {"member": "1 further water molecule", "note": "Associative.", "ωB97M-V": 32.7, "PBE0-D3(BJ)": 35.6, "r²SCAN-D4": 35.8, "LC-ωPBE-D3(BJ)": 38.4, "CCSD(T)": 37.7, "ωB97M-V in C-PCM": 30.7}, {"member": "2 further water molecules", "note": "Associative.", "ωB97M-V": 34.6, "PBE0-D3(BJ)": 36.3, "r²SCAN-D4": 37.9, "LC-ωPBE-D3(BJ)": 39.0, "CCSD(T)": 39.3, "ωB97M-V in C-PCM": 30.4}, {"member": "3 further water molecules", "note": "Associative.", "ωB97M-V": 38.9, "PBE0-D3(BJ)": 39.9, "r²SCAN-D4": 41.2, "LC-ωPBE-D3(BJ)": 44.8, "CCSD(T)": 43.3, "ωB97M-V in C-PCM": 35.1}, {"member": "4 further water molecules", "note": "Associative. Its record lists a doubt.", "ωB97M-V": 37.9, "PBE0-D3(BJ)": 39.7, "r²SCAN-D4": 41.9, "LC-ωPBE-D3(BJ)": 41.3, "ωB97M-V in C-PCM": 36.4}, {"member": "6 further water molecules", "note": "Associative.", "ωB97M-V": 38.8, "PBE0-D3(BJ)": 40.1, "r²SCAN-D4": 42.0, "LC-ωPBE-D3(BJ)": 43.4, "ωB97M-V in C-PCM": 30.6}], "agreement": {"margin": 4.0, "all methods": {"on_each_member's_sign": {"agree": 6, "disagree": 0}, "on_each_pair's_order": {"agree": 6, "disagree": 0, "too_close_to_tell": 9}}, "PBE0-D3(BJ) against ωB97M-V": {"on_each_member's_sign": {"agree": 6, "disagree": 0}, "on_each_pair's_order": {"agree": 8, "disagree": 0, "too_close_to_tell": 7}, "mean_difference": 0.983, "mean_absolute_difference_as_percent_of_the_mean_size": 4.7, "mean_absolute_difference_in_changes_between_members_as_percent_of_their_mean_size": 19.5}, "r²SCAN-D4 against ωB97M-V": {"on_each_member's_sign": {"agree": 6, "disagree": 0}, "on_each_pair's_order": {"agree": 9, "disagree": 0, "too_close_to_tell": 6}, "mean_difference": 1.27, "mean_absolute_difference_as_percent_of_the_mean_size": 9.9, "mean_absolute_difference_in_changes_between_members_as_percent_of_their_mean_size": 40.2}, "LC-ωPBE-D3(BJ) against ωB97M-V": {"on_each_member's_sign": {"agree": 6, "disagree": 0}, "on_each_pair's_order": {"agree": 9, "disagree": 0, "too_close_to_tell": 6}, "mean_difference": 3.6, "mean_absolute_difference_as_percent_of_the_mean_size": 10.8, "mean_absolute_difference_in_changes_between_members_as_percent_of_their_mean_size": 30.2}, "ωB97M-V in C-PCM against ωB97M-V": {"on_each_member's_sign": {"agree": 6, "disagree": 0}, "on_each_pair's_order": {"agree": 8, "disagree": 0, "too_close_to_tell": 7}, "mean_difference": -4.07, "mean_absolute_difference_as_percent_of_the_mean_size": 10.0, "mean_absolute_difference_in_changes_between_members_as_percent_of_their_mean_size": 26.1}, "CCSD(T) against ωB97M-V": {"on_each_member's_sign": {"agree": 4, "disagree": 0}, "on_each_pair's_order": {"agree": 4, "disagree": 0, "too_close_to_tell": 2}, "mean_difference": 4.6, "mean_absolute_difference_as_percent_of_the_mean_size": 10.9, "mean_absolute_difference_in_changes_between_members_as_percent_of_their_mean_size": 2.6}}}, {"quantity": "the path's highest free energy above the separate reactants at 25 °C, in kJ/mol", "methods_and_checks": ["Each cluster is a free molecule, whose name gives the bond that breaks after a dash, or as atoms 1 and 2 of its SMILES, and one step's rate isn't a film's etch rate. The functionals' values are def2-TZVPD single points by PySCF 2.15.1, in SMD water unless another continuum is named, on B3LYP-D4's structures, which a learned potential proposed, and with B3LYP-D4's vibrations. Any CCSD(T) is Psi4 1.11's DLPNO, with MP2's correction to the basis limit and ωB97M-V's solvation. The separate reactants are the cluster alone, and the etchant with its waters, each at 1 mol/L but for water, which is pure. Every method's barrier is along the path whose top is the lowest found by ωB97M-V, though it may start from a minimum beside that path, and every method's highest free energy is on that same path, which needn't be the lowest by the other methods. These calculations missed their check against measurements. ωB97M-V's barriers are 13 kJ/mol (17%) off on average for molecules in water, and order 49 of 53 clearly different pairs rightly, but its differences are about as far off as the measured ones are large. Against films' etch rates it's 27 kJ/mol (30%) off for Si, Ge and their compounds, and 44 (54%) too low for metals' oxides. It orders only 24 of 35 clear pairs of films rightly, and wrongly makes nitride faster than silica in dilute HF, and Ge slower than Si in H₂O₂.", {"for": ["no further water molecules", "1 further water molecule"], "about": "The continuum alone hydrates a small ion too weakly, so with few waters the separate reactants lie too high, by tens of kJ/mol where there are none, and the levels above them are too low. The barrier can still be much higher, with so little water to carry a proton or hydrate the group that leaves."}, "Water's own path also runs in such a bath, so a barrier above water's doesn't mean that this etchant slows the step."], "members": [{"member": "no further water molecules", "ωB97M-V": -33.3, "PBE0-D3(BJ)": -45.9, "r²SCAN-D4": -47.3, "LC-ωPBE-D3(BJ)": -44.0, "CCSD(T)": -27.3, "ωB97M-V in C-PCM": -57.3}, {"member": "1 further water molecule", "ωB97M-V": -17.6, "PBE0-D3(BJ)": -25.7, "r²SCAN-D4": -24.4, "LC-ωPBE-D3(BJ)": -26.4, "CCSD(T)": -15.1, "ωB97M-V in C-PCM": -32.0}, {"member": "2 further water molecules", "ωB97M-V": -19.9, "PBE0-D3(BJ)": -21.7, "r²SCAN-D4": -21.7, "LC-ωPBE-D3(BJ)": -22.4, "CCSD(T)": -16.0, "ωB97M-V in C-PCM": -26.2}, {"member": "3 further water molecules", "ωB97M-V": -3.5, "PBE0-D3(BJ)": -6.1, "r²SCAN-D4": -6.4, "LC-ωPBE-D3(BJ)": -3.6, "CCSD(T)": 1.3, "ωB97M-V in C-PCM": -5.2}, {"member": "4 further water molecules", "ωB97M-V": -9.6, "PBE0-D3(BJ)": -13.0, "r²SCAN-D4": -13.3, "LC-ωPBE-D3(BJ)": -10.7, "ωB97M-V in C-PCM": -10.0}, {"member": "6 further water molecules", "ωB97M-V": -5.2, "PBE0-D3(BJ)": -10.0, "r²SCAN-D4": -8.7, "LC-ωPBE-D3(BJ)": -7.7, "ωB97M-V in C-PCM": 2.1}], "agreement": {"margin": 4.0, "all methods": {"on_each_member's_sign": {"agree": 4, "disagree": 0, "too_close_to_tell": 2}, "on_each_pair's_order": {"agree": 12, "disagree": 1, "too_close_to_tell": 2}}, "PBE0-D3(BJ) against ωB97M-V": {"on_each_member's_sign": {"agree": 5, "disagree": 0, "too_close_to_tell": 1}, "on_each_pair's_order": {"agree": 12, "disagree": 0, "too_close_to_tell": 3}, "mean_difference": -5.55, "mean_absolute_difference_as_percent_of_the_mean_size": 37.4, "mean_absolute_difference_in_changes_between_members_as_percent_of_their_mean_size": 35.8}, "r²SCAN-D4 against ωB97M-V": {"on_each_member's_sign": {"agree": 5, "disagree": 0, "too_close_to_tell": 1}, "on_each_pair's_order": {"agree": 13, "disagree": 0, "too_close_to_tell": 2}, "mean_difference": -5.45, "mean_absolute_difference_as_percent_of_the_mean_size": 36.7, "mean_absolute_difference_in_changes_between_members_as_percent_of_their_mean_size": 36.3}, "LC-ωPBE-D3(BJ) against ωB97M-V": {"on_each_member's_sign": {"agree": 5, "disagree": 0, "too_close_to_tell": 1}, "on_each_pair's_order": {"agree": 12, "disagree": 0, "too_close_to_tell": 3}, "mean_difference": -4.28, "mean_absolute_difference_as_percent_of_the_mean_size": 28.8, "mean_absolute_difference_in_changes_between_members_as_percent_of_their_mean_size": 37.8}, "ωB97M-V in C-PCM against ωB97M-V": {"on_each_member's_sign": {"agree": 4, "disagree": 0, "too_close_to_tell": 2}, "on_each_pair's_order": {"agree": 13, "disagree": 0, "too_close_to_tell": 2}, "mean_difference": -6.58, "mean_absolute_difference_as_percent_of_the_mean_size": 60.7, "mean_absolute_difference_in_changes_between_members_as_percent_of_their_mean_size": 101.0}, "CCSD(T) against ωB97M-V": {"on_each_member's_sign": {"agree": 3, "disagree": 0, "too_close_to_tell": 1}, "on_each_pair's_order": {"agree": 5, "disagree": 0, "too_close_to_tell": 1}, "mean_difference": 4.3, "mean_absolute_difference_as_percent_of_the_mean_size": 23.1, "mean_absolute_difference_in_changes_between_members_as_percent_of_their_mean_size": 12.4}}}]}